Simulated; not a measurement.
{"formula": "Ba8Y3Pt4O18", "space_group": "Pm-3m", "property": "a calculation that gave no result", "of": {"calculation": "magnetocrystalline anisotropy", "settings": {"functional": "r2SCAN", "self-consistent": false}}, "method": {"name": "magnetocrystalline anisotropy, for the crystal as relaxed in r²SCAN", "program": "dft"}, "notes": ["The remaining notes are on the crystal's structure and ground state.", "Without a U, r²SCAN can turn an insulating oxide or halide with moments into a metal.", "r²SCAN can give a metal moments that are too large, or that the real one lacks, and can choose the wrong order."], "structure": {"cell": {"a": 8.391}, "sites": [["Ba", "8g", 0.2629, 0.2629, 0.2629], ["Y", "3c", 0, 0.5, 0.5], ["Pt", "1b", 0.5, 0.5, 0.5], ["Pt", "3d", 0.5, 0, 0], ["O", "6f", 0.262, 0.5, 0.5], ["O", "12h", 0.2378, 0.5, 0]], "relaxed_in": "r²SCAN", "starting_structure": "a guess, made by putting other elements into another crystal's structure, and relaxing or resizing it with learned potentials"}, "ground_state": {"method": "r²SCAN", "program": "dft", "energy_above_hull_meV_per_atom": 1, "magnetic_order": "ferromagnetic", "kind_of_order_is_decided_in_this_method": false}, "notes_on_the_results": {"notes": ["No orbital moments are given, since the spins' response to spin–orbit coupling could not be solved. By its cubic symmetry the crystal has no anisotropy of second order.", "The remaining notes are on the crystal's structure and ground state.", "The ground state's Fermi level lies less than 0.1 eV below a gap of about 0.6 eV, with 1 hole between them for every 33 atoms.", "Spin–orbit coupling takes the ground state's density of states at the Fermi level from 0.41 to 0.56 per eV per atom."]}, "run_times": {"this_calculation": ["r²SCAN single point with force-theorem magnetic anisotropy, stopped by an error (33 atoms, 5×5×5 k-mesh, spin-polarised): 2.3 min on 16 vCPUs (Intel Xeon)."]}}